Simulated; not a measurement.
{"formula": "Ti(SO4)2·2H2O", "space_group": "P2_1/c", "property": "orbital make-up of the electronic states", "method": {"name": "r²SCAN+rVV10, with Löwdin's projections of the states", "program": "our DFT code", "known_error": "In our tests on 61 crystals, our DFT code and VASP agreed within 0.05 eV on a centre and 1 point on a share nine times in ten, but another choice of orbitals often changes a share by 10 to 60% of itself, and typically moves a centre by 0.1 eV, or by 0.3 for an early metal's d and 0.7 for a metal's p."}, "notes": ["Our DFT code projects the states on free atoms' orbitals, made orthogonal by Löwdin's method, and our own script averages over energy, so counts and shares are approximate.", "A shell's centre is the mean energy of the middle 80% of its filled states, over all its element's atoms, and its marks are the means around their 10% and 90% points. Its count includes its share of the bonds, so a formally empty shell has one too.", "What a shell has below the lowest energy that is counted, as in the 2s bands of N, O and F, is left out, so its count can be short.", "Energies are from the valence-band top, and states are counted down to −12 eV. A shell may have gaps between its marks, so its centre is a mean and needn't be a level. Weight in a distant band can pull a mark far out, and the centre too.", "The shares of the highest filled and the lowest empty state are means over any states that are degenerate with them. Those within 0.3 eV can differ, since a flatter band nearby can outweigh that state.", "The rest of the states lies in shells that aren't named, such as most elements' outer s, or in no orbital, as between the atoms. Most metals' empty p shells aren't projected on, so their neighbours' counts and shares take in part of that weight.", "The remaining notes are on the crystal's structure and ground state.", "The gap in r²SCAN+rVV10 is typically 20 to 30% too narrow, by our tests."], "structure": {"cell": {"a": 6.994, "b": 5.439, "c": 9.681, "beta": 107.56}, "sites": [["Ti", "2a", 0, 0, 0], ["H", "4e", 0.2597, 0.1592, 0.4694], ["H", "4e", 0.3739, 0.1541, 0.0966], ["S", "4e", 0.2491, 0.7623, 0.7967], ["O", "4e", 0.0708, 0.6563, 0.3428], ["O", "4e", 0.1607, 0.7357, 0.6328], ["O", "4e", 0.2391, 0.2153, 0.0386], ["O", "4e", 0.3193, 0.5258, 0.8593], ["O", "4e", 0.4001, 0.5475, 0.326]], "relaxed_in": "r²SCAN+rVV10", "starting_structure": "a guess, made by putting other elements into another crystal's structure, and relaxing or resizing it with learned potentials"}, "values": {"filled_shells": {"Ti 3d": {"electrons_per_atom": 1.9, "centre_eV": -4.07, "lower_mark_eV": -8.2, "upper_mark_eV": -0.9}, "H 1s": {"electrons_per_atom": 0.4, "centre_eV": -7.14, "lower_mark_eV": -8.3, "upper_mark_eV": -4.8}, "S 3p": {"electrons_per_atom": 1.2, "centre_eV": -6.01, "lower_mark_eV": -7.6, "upper_mark_eV": -3.0}, "O 2p": {"electrons_per_atom": 4.9, "centre_eV": -3.08, "lower_mark_eV": -7.2, "upper_mark_eV": -0.4}}, "shares_within_0.3_eV_of_the_valence_band_top_percent": {"O 2p": 98, "Ti 3d": 1, "the rest": 1}, "shares_within_0.3_eV_of_the_conduction_band_bottom_percent": {"Ti 3d": 83, "O 2p": 12, "H 1s": 1, "S 3p": 1, "the rest": 3}, "shares_of_the_highest_filled_state_percent": {"O 2p": 99, "the rest": 1}, "shares_of_the_lowest_empty_state_percent": {"Ti 3d": 84, "O 2p": 10, "H 1s": 2, "S 3p": 1, "the rest": 3}}, "ground_state": {"method": "r²SCAN+rVV10", "program": "our DFT code", "energy_above_hull_meV_per_atom": 3, "magnetic_order": "none"}, "run_times": {"this_property": ["Our DFT code, r²SCAN+rVV10 single point with density of states (34 atoms, 60 k-points, 540-point k-mesh for the density of states): 43 s on 16 vCPUs (AMD EPYC)."]}}